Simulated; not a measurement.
{"reaction": "MoCl5 + Si(NH2)3 → MoCl4 + SiCl(NH2)3", "site": "Si(NH2)3 stands for a K centre, which is a threefold Si with an unpaired electron. The surface is silicon nitride.", "what": "Abstraction. It breaks Mo–Cl, and makes Si–Cl.", "about": "In area-selective deposition, unwanted growth often starts at a few sites or flaws of the surface that should stay bare. This is one first reaction at such a site, of a precursor, a fragment of one, an inhibitor, a co-reactant or a by-product. The second reactant is a small molecule that stands for one site of a surface, and its other groups only cap the bonds that would go on into the solid. It's free in the gas, so it lacks the solid's stiffness, crowding and neighbouring sites, and a cap that bends round and binds can set a value or a trend. Each molecule is taken as a monomer, though some dimerise, as many of Al's do. The entropies and rates are those of two free molecules, so they don't give a chance of sticking to a surface. The reaction was listed by rule, so the same pair may react faster in another way, and its molecules may never have been made. A complex may be held by a cap, and needn't be the lowest. Formulas show which atoms were joined at the start, and no multiple bonds.", "method": {"program": "PySCF 2.15.1, in Gaussian basis sets with density fitting. Elements beyond Kr have scalar-relativistic core potentials, and lighter ones no relativity.", "search": "The learned potential OrbMol-v2 searched each molecule's shapes, conformers and spins. It sought the path from random guesses with the bonds half made, and by drawing the free molecules together, and followed each saddle down on both sides. Isomers of one complex are taken to interconvert freely.", "structures": "The lowest few forms of each molecule and the lowest path's saddles were relaxed in ωB97X-D3(BJ), in def2-TZVP with def2-SVP on C and H. So were that path's intermediates, and the reactants' complex and the deepest one where the potential binds them by over 34 kJ/mol, in one whole spin. That functional also gave the harmonic vibrations (by finite differences), the dipoles, the Mayer bond orders and the Hirshfeld charges, whose free atoms are spherical, spin-restricted Hartree–Fock ones. A structure that is marked as repeated is ωB97X-V's instead, as are its vibrations.", "energies": "Single points on those structures in def2-TZVPD, with no counterpoise correction. ωB97M-V is the main method, and each molecule has the spin that is lowest in it. Open shells are unrestricted, and so is a singlet saddle, pair's complex or molecule with a partly filled d shell, where ωB97X-D3(BJ) finds that lower. Those states were tested for stability only in that functional, from which the others start. The d⁰ molecules of Cr, Ru and Os were tested too, unless a doubt says otherwise, but are taken as open shells only where all four functionals prefer that by 8 kJ/mol or more, since exact exchange favours it. Other singlet molecules are restricted and untested. r²SCAN has no exact exchange, and usually puts barriers too low. Spin–orbit coupling is left out, but for the levels of free O, OH and halogen atoms, which are from separate first-order PBE0 runs in our DFT code.", "CCSD(T)": "On restricted Hartree–Fock orbitals with a frozen core, in def2-TZVPP, plus MP2's change on going to def2-QZVPP. It isn't extrapolated to a complete basis. Transition metals' outer s and p shells, and the d shells of Ga to Br and In to I, are correlated in these valence bases with no counterpoise correction, which overbinds their saddles and complexes (by up to 26 kJ/mol, or 39%, in a few tests in MP2).", "thermal_terms": "Ideal gases at 1 bar, of rigid rotors with unscaled harmonic vibrations, each in one conformer. The entropy of modes under about 100 cm⁻¹ is damped by Grimme's formula. All the methods share these terms.", "rates": "Transition-state theory from the free reactants over each saddle, with Eckart's tunnelling. That is in series with their meeting, as hard spheres 5 Å across, and with the products' parting, by detailed balance with such a meeting (or for a single product, with its falling apart at kT/h). They're forward rates, in the limit of high pressure, with any complex in a steady state. An error of 10 kJ/mol changes one eightfold at 300 °C. The shared entropies' error can be tenfold too, and isn't in the spread."}, "known_errors": ["Against measurements on small molecules, ωB97M-V missed three of our five marks. Its reaction enthalpies are off by 7 kJ/mol on average (8%) in 27 cases with no transition metal, which passed, and by 20 (24%) in 14 with one, which missed. Its 16 rates of abstraction are off threefold on average, which passed. Its 12 other rates are off twentyfold, and their changes between like cases by 106%, which missed. The worst are its only two of transition metals: Ti(NMe2)4 with NH3 is ten million times too slow, for no known reason, and Fe(CO)4 with H2, which changes spin, 20,000 times too fast. Its 20 activation energies are off by 7 kJ/mol (42%), which missed. In that order CCSD(T), which lacks that Ti case, is off by 6%, 16%, elevenfold, eightfold and 21%. Four more cases have no calculated rate. Nearly all the rates are of silanes and germanes, and none is of Mo, W, Ru, Rh or Ir, nor of an exchange between centres, a silylation, an addition to an oxo or a transfer of O.", "In 47 random cases with a rate, most of them small, a separate search from other random starts gave one over ten times higher in 1 (2%), by 300,000 times, and over ten times lower in 2.", "DFT refines only the potential's lowest saddle for a stage, unless that fails. ", "No site's model was checked against a measurement on a surface. So a small difference between two sites may be chance."], "molecules": {"MoCl5": {"spin": "doublet", "reacting_bonds": ["Mo–Cl 2.28 Å, order 1.13"], "charges_e": ["Mo +0.65"], "dipole_D": 1.23, "symmetry_number": 2}, "Si(NH2)3": {"spin": "doublet", "dipole_D": 0.23, "symmetry_number": 3}, "MoCl4": {"spin": "triplet", "other_spins_over_it_kJ_mol": {"singlet, as one determinant that mixes spins (⟨S²⟩ is 1.00 in ωB97M-V), so the pure spin's gap can be twice this": {"ωB97M-V": 33.9, "PW6B95-D3(BJ)": 32.3, "PBE0-D3(BJ)": 35.2, "r²SCAN-D4": 42.2}}, "charges_e": ["Mo +0.61"], "dipole_D": 0.01, "symmetry_number": 12}, "SiCl(NH2)3": {"spin": "singlet", "reacting_bonds": ["Si–Cl 2.07 Å, order 1.10"], "charges_e": ["Si +0.44"], "dipole_D": 2.49, "symmetry_number": 1}}, "reaction_enthalpy_at_298_K_kJ_mol": {"ωB97M-V": -350.7, "PW6B95-D3(BJ)": -314.9, "PBE0-D3(BJ)": -310.9, "r²SCAN-D4": -285.3, "CCSD(T)": -324.5, "range": "65.4 kJ/mol, 21% of their mean size", "signs": "agree"}, "of_which_zero_point_kJ_mol": 4.3, "reaction_entropy_at_298_K_J_mol_K": -14.1, "ωB97M-V_reaction_free_energy_at_1_bar_kJ_mol": {"100 °C": -345.3, "200 °C": -343.7, "300 °C": -342.0, "400 °C": -340.2}, "paths": [{"whole_spin": "triplet", "tries": 200, "path": "The lowest that one search found. A lower one may exist.", "another_search": "Those tries were in two searches, and the other's path is 0.0 powers of ten slower at 300 °C in ωB97M-V.", "stages": [{"no_barrier": "On the potential the free reactants can fall together into the products' complex with no barrier. ωB97X-D3(BJ) single points at 17 places on that approach, from -257 to -451 kJ/mol over those molecules in their lowest spins, show none over 4 kJ/mol, though one between two of them wouldn't show, and that functional and basis tend to bind more than ωB97M-V does."}], "lowest_complexes_found": [{"what": "an intermediate with both the old and the new bonds, off the path that was found", "enthalpy_over_the_free_reactants_at_298_K_kJ_mol": {"ωB97M-V": -326.9, "PW6B95-D3(BJ)": -290.5, "PBE0-D3(BJ)": -286.2, "r²SCAN-D4": -255.0, "range": "71.9 kJ/mol, 25% of their mean size", "signs": "agree"}, "entropy_at_298_K_J_mol_K": -169.0, "parting": ["Mo–Cl 2.41 Å, order 0.61"], "forming": ["Si–Cl 2.25 Å, order 0.67"], "charge_on_the_first_reactants_atoms_e": -0.33, "spin_on_them": 1.99}]}], "rates": {"no_saddle": "The methods enter only by the reaction's free energy, so their agreement says nothing of the rate's error.", "°C": [100, 200, 300, 400], "log10_rate_constant_cm3_per_molecule_and_s": {"hard spheres": [-9.5, -9.5, -9.5, -9.4]}, "ωB97M-V_log10_chance_per_collision": [0.0, 0.0, 0.0, 0.0], "ωB97M-V_limited_at_300_°C_by": "the reactants' meeting, so this is only a ceiling, and the need to line up can make the real rate far lower"}, "doubts": ["Some of these results are doubtful; see the notes after them."], "notes_on_the_results": {"doubts": ["The pair has a bound form at -479 kJ/mol in ωB97M-V, far under both the free reactants and the products. Unless only a cap holds that, the molecule may stay on the site instead, or react in another way."]}, "run_times": ["search over shapes, conformers and spins, with the learned potential OrbMol-v2, 4 runs (5 to 11 atoms): 18 to 35 s each on 4 vCPUs (AMD EPYC, Intel Xeon).", "ωB97X-D3(BJ) relaxations and vibrations, and single points in four functionals, in PySCF, 2 runs (5 to 6 atoms): 1,090 to 1,621 s each on 16 vCPUs (AMD EPYC).", "ωB97X-D3(BJ) relaxations and vibrations, and single points in four functionals, in PySCF, 2 runs (10 to 11 atoms): 205 to 255 s each on 8 vCPUs (AMD EPYC, Intel Xeon).", "search for a reaction's path, with the learned potential OrbMol-v2, 2 runs (16 atoms): 283 to 589 s each on 16 vCPUs (AMD EPYC).", "ωB97X-D3(BJ) single points along a path, in PySCF, 2 runs (16 atoms): 3,003 to 3,673 s each on 16 vCPUs (AMD EPYC).", "ωB97X-D3(BJ) saddle search and vibrations, and single points in four functionals, in PySCF (16 atoms): 3,155 s on 16 vCPUs (AMD EPYC).", "ωB97X-D3(BJ) relaxation of a complex, its vibrations, and single points in four functionals, in PySCF, 3 runs (16 atoms): 4,147 to 4,941 s each on 16 vCPUs (AMD EPYC).", "ωB97X-V relaxation of a complex, its vibrations, and single points in four functionals, in PySCF (16 atoms): 5,235 s on 32 vCPUs (AMD EPYC).", "CCSD(T) in a triple-zeta basis, and MP2 in that and a quadruple-zeta one, in PySCF, 2 runs (5 to 6 atoms): 1,144 to 2,445 s each on 16 vCPUs (AMD EPYC, Intel Xeon).", "CCSD(T) in a triple-zeta basis, and MP2 in that and a quadruple-zeta one, in PySCF, 2 runs (10 to 11 atoms): 298 to 573 s each on 8 vCPUs (AMD EPYC)."]}